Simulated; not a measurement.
{"property": "nucleation of a metal on a surface: a small cluster", "metal": "Ru", "atoms": 2, "substrate": "bare Si(100), with buckled dimers (p(2×2))", "series": ["Ru clusters on bare Si(100), with buckled dimers (p(2×2)), by the number of atoms", "Clusters of 2 atoms on bare Si(100), with buckled dimers (p(2×2)), by the metal", "Clusters of 2 Ru atoms, by the substrate"], "slab": "The slab was cut from the bulk crystal, with 7 atomic layers and an H-capped back. The lowest 2 layers and their H are held. Its cell has 72 atoms. The p(2×2) buckling stands in for the real face's closely related c(4×2).", "method": "Plane-wave PAW DFT, with a dipole correction, a 2×2 k-mesh shifted off Γ and 0.03 eV of Gaussian smearing, from which the energies are extrapolated to none. r²SCAN+rVV10 (cutoff 510 eV) chose the structures. PBEsol (510 eV) and rev-vdW-DF2 (510 eV) relaxed those again wherever they give a value, with no wider search. All are on r²SCAN+rVV10's lattice. HSE06+D3(BJ) (510 eV) gives single points on r²SCAN+rVV10's structures. In the DFT code each final energy had a search for lower electronic states with collinear spins, which doesn't try every magnetic order. There is no spin–orbit, zero-point or thermal term, and no vibrations were calculated. The free atom is in each method's lowest state, which needn't be the real atom's.", "search": "The learned potentials PET-MAD-S v1.6.0 and PET-OMat-S v1.0.0 (with D3) and a third one relaxed 486 random, grown and altered starts, some of them as deep as the lone adatom, and any that split or came within 4.3 Å of its periodic image was dropped. r²SCAN+rVV10 at 450 eV on a 1×1 k-mesh shifted off Γ began to relax 16 of their low structures, and went on with 7, of which 3 had the full settings. A potential also chose some of the relaxations' steps, but every structure here ends on DFT's own forces (at most 0.06 eV/Å, or 0.08 in the other relaxed methods). The lone adatom was relaxed from a structure that another search had found.", "definitions": "On the learned potentials most of this metal's clusters break bonds of this surface, so flat and heaped ones aren't compared. The energies are of the lowest structure that was met by relaxing clusters onto the surface, and include any reaction, so the binding against free atoms is only a lower bound. A positive binding is a gain.", "known_errors": "This method missed our own marks against measurements. In r²SCAN+rVV10, dimers' binding on metals had a median error of 47% (0.09 eV; always guessing the measured median gives 34%), too strong in 6 of 14, with the right sign in 10 of 11 changes over 0.1 eV. Lone atoms' binding, nearly all on metals, had a median error of 26% (0.53 eV; always guessing the measured median gives 15%), too strong in 21 of 26, with the right sign in 48 of 62 changes over 0.1 eV. Whether the flat cluster of six is the lower gave the observed wetting in 50 of 59 pairs, and wrongly said 'wets' in 9 and 'does not wet' in 0, while guessing that metals alone are wetted gets 50. No nitride, silica or passivated face was among these. A search of twice the effort from another seed, on 5 random pairs of this sort, ended over 0.1 eV lower for 3 of 10 structures and as much higher for 1 (by at most 0.6 eV, or 4% of that one's binding against free atoms).", "doubts": ["Some of these results are doubtful; see the notes after them."], "energies_eV": {"binding per atom, against lone adatoms": {"r²SCAN+rVV10": -0.78, "PBEsol": -0.8, "rev-vdW-DF2": -0.7, "HSE06+D3(BJ)": -0.53}, "energy per atom over the bulk metal": {"r²SCAN+rVV10": -0.03, "PBEsol": -0.25, "rev-vdW-DF2": 0.16}, "binding per atom, against free atoms": {"r²SCAN+rVV10": 6.7, "PBEsol": 8.02, "rev-vdW-DF2": 7.0, "HSE06+D3(BJ)": 6.05}}, "agreement_on_the_sign": {"binding per atom, against lone adatoms": "all 4 methods agree"}, "structures_in_r²SCAN+rVV10": {"surface_cell_ang": [[10.87, 0.0], [0.0, 10.87]], "lowest": {"shape": "a line", "distances_between_neighbours_ang": [2.95], "each_atom's_nearest_in_the_slab_ang": ["Si 2.32, Si 2.48, Si 2.56, Si 2.56, Si 2.57, Si 2.61", "Si 2.29, Si 2.36, Si 2.50, Si 2.58, Si 2.61, Si 2.63"], "heights_over_the_clean_slab's_highest_atom_but_H_ang": [-1.99, -3.8], "slab_bonds_parted": {"Si–Si": 2}, "largest_move_of_a_slab_atom_but_H_ang": 1.16, "atoms'_Hirshfeld_moments_muB": [0.0, 0.0], "moment_of_the_cell_muB": 0.0, "highest_filled_and_lowest_empty_level_on_the_mesh_from_the_vacuum_eV": [-4.85, -4.55], "binding_within_the_cluster_lifted_off_and_frozen_eV": 1.4, "binding_of_that_frozen_cluster_to_the_slab_eV": 12.0, "distance_to_its_periodic_image_ang": 8.7, "atoms_from_its_middle_ang": ["Ru -1.16 -0.12 0.90", "Ru 1.16 0.12 -0.90"], "nearest_slab_atoms_ang": ["Si 0.58 1.73 0.62", "Si -1.14 0.00 -1.41", "Si -2.88 -1.83 0.39", "Si 1.52 2.54 -1.43", "Si -0.94 -2.57 1.63", "Si -2.05 0.71 3.17", "Si 1.36 -0.31 1.63", "Si 0.14 -1.48 -2.69", "Si -3.67 0.10 1.59", "Si 2.90 -1.51 0.21", "Si -1.45 2.41 1.67", "Si -0.20 -1.04 3.25", "Si 2.95 1.19 -2.68", "Si 1.51 -2.80 -1.24", "Si 4.28 -0.13 -1.17", "Si 1.53 -0.12 -4.04"]}}, "states_in_HSE06+D3(BJ)": {"lowest": {"moment_of_the_cell_muB": 0.0, "highest_filled_and_lowest_empty_level_on_the_mesh_from_the_vacuum_eV": [-4.92, -4.32]}, "clean slab": {"band_edges_from_the_vacuum_on_a_2x2_mesh_through_Gamma_eV": [-5.52, -4.79]}}, "lone_adatom": {"binding_against_the_free_atom_eV": {"r²SCAN+rVV10": 7.48, "PBEsol": 8.82, "rev-vdW-DF2": 7.7, "HSE06+D3(BJ)": 6.58}, "in_r²SCAN+rVV10": {"each_atom's_nearest_in_the_slab_ang": ["Si 2.26, Si 2.49, Si 2.49, Si 2.58, Si 2.58"], "heights_over_the_clean_slab's_highest_atom_but_H_ang": [-1.99], "slab_bonds_parted": {"Si–Si": 2}, "largest_move_of_a_slab_atom_but_H_ang": 1.12, "atoms'_Hirshfeld_moments_muB": [0.0], "moment_of_the_cell_muB": 0.0, "highest_filled_and_lowest_empty_level_on_the_mesh_from_the_vacuum_eV": [-4.8, -4.44]}}, "free_atom's_unpaired_electrons": {"r²SCAN+rVV10": 4.0, "PBEsol": 4.0, "rev-vdW-DF2": 4.0, "HSE06+D3(BJ)": 4.0}, "bulk_metal_cohesive_energy_eV": {"r²SCAN+rVV10": 6.67, "PBEsol": 7.77, "rev-vdW-DF2": 7.16}, "clean_slab_in_r²SCAN+rVV10": {"band_edges_from_the_vacuum_on_a_2x2_mesh_through_Gamma_eV": [-5.36, -4.98]}, "notes_on_the_results": {"doubts": ["The lone adatom lies 2.0 Å below the slab's highest atom but H, and so in the surface or a hollow of it.", "An atom of the lowest cluster lies 3.8 Å below the slab's highest atom but H, and so in the surface or a hollow of it.", "The cluster that the energies use lies wholly beneath the slab's top layer, so they say nothing of how the metal binds to this surface or wets it.", "On the learned potentials, bonds of the slab parted under 72% of the clusters of four that were let down on it. Such structures are many, so a lower one may well have been missed, for the lone adatom too.", "The program questioned the state or energy of the lone adatom in HSE06+D3(BJ) (dispersion_reference_change), the lowest cluster in HSE06+D3(BJ) (dispersion_reference_change) and the clean slab in HSE06+D3(BJ) (dispersion_reference_change)."]}, "run_times": ["relaxations with a learned potential, and not DFT, 3 runs (73 to 74 atoms): 7 to 13 s each on one shared H100.", "search for a cluster's structures on the learned potential PET-MAD-S v1.6.0, 2 runs (73 to 74 atoms): 157 to 517 s each on 8 vCPUs (AMD EPYC, Intel Xeon).", "search for a cluster's structures on the learned potential PET-OMat-S v1.0.0, 2 runs (73 to 74 atoms): 176 to 421 s each on 8 vCPUs (AMD EPYC, Intel Xeon).", "r²SCAN+rVV10 points of a first look at a cluster, in the DFT code, 11 runs (73 to 74 atoms): 90 to 257 s each on 8 vCPUs (AMD EPYC).", "r²SCAN+rVV10 points of a first look at a cluster (first steps chosen on PET-MAD-S v1.6.0, corrected to them), in the DFT code, 2 runs (73 to 74 atoms): 203 to 332 s each on 8 vCPUs (AMD EPYC).", "r²SCAN+rVV10 points of a first look at a cluster (first steps chosen on PET-OMat-S v1.0.0, corrected to them), in the DFT code, 3 runs (73 to 74 atoms): 122 to 228 s each on 8 vCPUs (AMD EPYC).", "r²SCAN+rVV10 points that relax a cluster (first steps chosen on PET-MAD-S v1.6.0, corrected to them), in the DFT code (74 atoms): 101 s on 8 vCPUs (AMD EPYC).", "r²SCAN+rVV10 points that relax a cluster (first steps chosen on PET-OMat-S v1.0.0, corrected to them), in the DFT code, 3 runs (73 to 74 atoms): 126 to 303 s each on 8 vCPUs (AMD EPYC).", "r²SCAN+rVV10 points that relax a cluster, in the DFT code, 3 runs (73 to 74 atoms): 21 to 492 s each on 8 vCPUs (AMD EPYC).", "r²SCAN+rVV10 points that relax a cluster, with the search for lower states (first steps chosen on PET-OMat-S v1.0.0, corrected to them), in the DFT code, 2 runs (73 to 74 atoms): 258 to 372 s each on 16 vCPUs (AMD EPYC).", "search for a cluster's structures at the lone adatom's depth, on the learned potential PET-MAD-S v1.6.0, 2 runs (74 atoms): 67 to 90 s each on 16 vCPUs (AMD EPYC, Intel Xeon).", "search for a cluster's structures at the lone adatom's depth, on the learned potential PET-OMat-S v1.0.0, 2 runs (74 atoms): 47 to 52 s each on 16 vCPUs (Intel Xeon).", "r²SCAN+rVV10 points of a first look at a cluster (first steps chosen on PET-MAD-S v1.6.0, corrected to them), in the DFT code, 4 runs (74 atoms): 31 to 45 s each on one H100.", "r²SCAN+rVV10 points of a first look at a cluster (first steps chosen on PET-OMat-S v1.0.0, corrected to them), in the DFT code, 4 runs (74 atoms): 19 to 22 s each on one H100.", "r²SCAN+rVV10 points that relax a cluster (first steps chosen on PET-MAD-S v1.6.0, corrected to them), in the DFT code, 3 runs (74 atoms): 19 to 41 s each on one H100.", "r²SCAN+rVV10 points that relax a cluster, with the search for lower states (first steps chosen on PET-MAD-S v1.6.0, corrected to them), in the DFT code, 2 runs (74 atoms): 30 to 34 s each on one H100.", "r²SCAN+rVV10 points that relax a cluster (first steps chosen on PET-OMat-S v1.0.0, corrected to them), in the DFT code (74 atoms): 15 s on one H100.", "PBEsol points that relax a cluster, with the search for lower states (first steps chosen on PET-MAD-S v1.6.0, corrected to them), in the DFT code (74 atoms): 38 s on one H100.", "rev-vdW-DF2 points that relax a cluster, with the search for lower states (first steps chosen on PET-MAD-S v1.6.0, corrected to them), in the DFT code (74 atoms): 28 s on one H100.", "HSE06+D3(BJ) single point of a cluster on its slab, with the search for lower states, in the DFT code, 2 runs (73 to 74 atoms): 30 to 41 s each on one H100.", "r²SCAN+rVV10 single points of a cluster lifted off its slab, with the search for lower states, in the DFT code (2 atoms): 22 s on one H100.", "r²SCAN+rVV10 relaxation of a clean slab (72 atoms): 71 s on 16 vCPUs (AMD EPYC).", "test of whether clusters break a slab's bonds, on the learned potential PET-MAD-S v1.6.0 (76 atoms): 140 s on 4 vCPUs (Intel Xeon).", "test of whether clusters break a slab's bonds, on the learned potential PET-OMat-S v1.0.0 (76 atoms): 94 s on 4 vCPUs (Intel Xeon).", "drawing of a cluster's random starts, 5 runs (73 to 75 atoms): 2 s each on 4 vCPUs (AMD EPYC).", "r²SCAN+rVV10 points that relax a cluster, with the search for lower states, in the DFT code (73 atoms): 195 s on 16 vCPUs (AMD EPYC).", "PBEsol relaxation of a clean slab, 2 runs (72 atoms): 16 to 53 s each on 16 vCPUs (AMD EPYC).", "PBEsol points that relax a cluster, with the search for lower states, in the DFT code (73 atoms): 81 s on 16 vCPUs (AMD EPYC).", "rev-vdW-DF2 relaxation of a clean slab, 2 runs (72 atoms): 32 to 65 s each on 16 vCPUs (AMD EPYC).", "rev-vdW-DF2 points that relax a cluster, with the search for lower states, in the DFT code (73 atoms): 117 s on 16 vCPUs (AMD EPYC).", "HSE06+D3(BJ) single point of a cluster on its slab, with the search for lower states, in the DFT code (73 atoms): 44 s on one H200.", "r²SCAN+rVV10 points that relax a cluster, with the search for lower states, in the DFT code (73 atoms): 16 s on one H100.", "PBEsol points that relax a cluster, with the search for lower states, in the DFT code (73 atoms): 14 s on one H100.", "rev-vdW-DF2 points that relax a cluster, with the search for lower states, in the DFT code (73 atoms): 18 s on one H100.", "r²SCAN+rVV10 single point of a clean slab, with the search for lower states, in the DFT code (72 atoms): 67 s on 16 vCPUs (AMD EPYC).", "r²SCAN+rVV10 states of a free atom in the DFT code (1 atoms): 43 s on 8 vCPUs (AMD EPYC).", "r²SCAN+rVV10 relaxation of a bulk metal in the DFT code (2 atoms): 17 s on 8 vCPUs (AMD EPYC).", "r²SCAN+rVV10 single point of a clean slab, for its band edges, in the DFT code (72 atoms): 10 s on one H200.", "PBEsol single point of a clean slab, with the search for lower states, in the DFT code (72 atoms): 50 s on 16 vCPUs (AMD EPYC).", "PBEsol states of a free atom in the DFT code (1 atoms): 14 s on 8 vCPUs (AMD EPYC).", "PBEsol relaxation of a bulk metal in the DFT code (2 atoms): 10 s on 8 vCPUs (AMD EPYC).", "rev-vdW-DF2 single point of a clean slab, with the search for lower states, in the DFT code (72 atoms): 58 s on 16 vCPUs (AMD EPYC).", "rev-vdW-DF2 states of a free atom in the DFT code (1 atoms): 30 s on 8 vCPUs (AMD EPYC).", "rev-vdW-DF2 relaxation of a bulk metal in the DFT code (2 atoms): 11 s on 8 vCPUs (AMD EPYC).", "HSE06+D3(BJ) single point of a clean slab, with the search for lower states, in the DFT code (72 atoms): 29 s on one H100.", "HSE06+D3(BJ) states of a free atom in the DFT code (1 atoms): 48 s on 8 vCPUs (AMD EPYC).", "HSE06+D3(BJ) single point of a clean slab, for its band edges, in the DFT code (72 atoms): 12 s on one H200."]}